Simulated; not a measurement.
{"formula": "Au3In2Sb2", "space_group": "C2/m", "property": "Bader charges", "method": {"name": "r²SCAN, with Bader's analysis of the density", "program": "our DFT code", "known_error": "In our tests on over 100 crystals, our DFT code's and VASP's mean charges of an element differed by 0.01 e in the median, and by about 0.3 e at most, in perchlorates, where our DFT code's match a calculation with all the electrons."}, "notes": ["A Bader charge is not an oxidation state: in a salt it's usually smaller, and in an alloy it also counts how the atoms share the space.", "Our own script averages the atoms' charges, and gives any maximum of the density on a bond between two like atoms of a non-metal or metalloid to those atoms.", "Electrons between the atoms, as in an electride, count as an atom's unless the density has a maximum there.", "The values leave out spin–orbit coupling."], "structure": {"cell": {"a": 13.009, "b": 4.443, "c": 6.915, "beta": 122.56}, "sites": [["Au", "2a", 0, 0, 0], ["Au", "4i", 0.2703, 0, 0.2882], ["In", "4i", 0.3648, 0, 0.0117], ["Sb", "4i", 0.1046, 0, 0.4686]], "relaxed_in": "r²SCAN", "starting_structure": "a guess, made by putting other elements into another crystal's structure, and relaxing or resizing it with learned potentials"}, "values": {"mean_charges_e": {"Au": -0.7, "In": 0.72, "Sb": 0.33}, "mean_basin_volumes_Å3": {"Au": 24.7, "In": 21.1, "Sb": 26.1}}, "ground_state": {"method": "r²SCAN", "program": "our DFT code", "energy_above_hull_meV_per_atom": 10, "magnetic_order": "none"}, "run_times": {"this_property": ["Our DFT code, r²SCAN single point with Bader charges (7 atoms, 576 k-points): 13 s on 16 vCPUs (AMD EPYC)."]}}